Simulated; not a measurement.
{"formula": "Hf4AlGe", "space_group": "I422", "property": "plasma frequency and Fermi velocity", "method": {"name": "r²SCAN", "program": "The DFT code and BoltzTraP2 26.3.1", "known_error": "In our tests on 28 metals, its plasma frequencies missed the measured ones by 13% in the median and were mostly too high, most of all in the magnets Fe and FeSn, at 1.7 and 2.6 times the measured."}, "notes": ["BoltzTraP2 interpolated the bands from 1183 irreducible k-points. The sums over the Fermi surface are at 300 K, without spin–orbit coupling. The plasma frequency is Drude's, unscreened. All electrons are taken to have one mean free path λ, which isn't calculated. Correlations that make electrons heavier are left out."], "caution": "The crystal's structure or ground state is in some doubt; see the notes after the results.", "values": {"plasma_frequency_eV": 3.12, "rms_fermi_velocity_1e5_m_per_s": 3.49, "resistivity_times_mean_free_path_1e-16_ohm_m2": 18.8, "lowest_plasma_frequency_eV": 2.78, "highest_plasma_frequency_eV": 3.7, "resistivity_times_mean_free_path_along_best_axis_1e-16_ohm_m2": 12.9, "resistivity_times_mean_free_path_along_worst_axis_1e-16_ohm_m2": 24.5}, "structure": {"cell": {"a": 6.701, "c": 5.251}, "sites": [["Hf", "8j", 0.1532, 0.6532, 0.25], ["Al", "2a", 0, 0, 0], ["Ge", "2b", 0, 0, 0.5]], "relaxed_in": "r²SCAN", "starting_structure": "a guess, made by putting other elements into another crystal's structure, and relaxing or resizing it with learned potentials"}, "ground_state": {"method": "r²SCAN", "program": "dft", "energy_above_hull_meV_per_atom": 0, "magnetic_order": "none"}, "notes_on_the_results": {"notes": ["The plasma frequency is 2.78 eV in the ab plane and 3.70 along c, with a root mean square of 3.12. On their own k-mesh, these sums have 0.60 states per eV and atom at the Fermi level.", "The resistivity times λ is 24.5 × 10⁻¹⁶ Ω m² in the ab plane and 12.9 along c, with a harmonic mean of 18.8.", "The remaining notes are on the crystal's structure and ground state.", "Learned potentials relaxed some other structures of this formula and put them higher, and DFT didn't calculate them, so one may still be lower."]}, "run_times": {"this_property": ["r²SCAN single point with band energies, 2 runs (6 atoms, 360 k-points): 22 s (bands at 75 k-points) and 33 s (bands at 196 k-points) on 4 vCPUs (AMD EPYC).", "r²SCAN single point with band energies, 5 runs (6 atoms, 360 k-points): from 15 s (bands at 434 k-points) to 36 s (bands at 1,183 k-points) on 16 vCPUs (AMD EPYC), summing to 1.8 min.", "BoltzTraP2, band interpolation and Boltzmann transport, 4 runs (6 atoms, 5 bands): from 4 s (75 irreducible k-points) to 15 s (1,183 irreducible k-points) on 4 vCPUs (AMD EPYC), summing to 27 s.", "Together these used 34 vCPU-minutes."]}}